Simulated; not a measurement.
{"series": "Os in place of W at the dislocations of W", "what_changes": "the dislocation", "about": "These values are gathered from the members' own records, and the series may have further members that aren't given here. A pair of members is compared in the methods that have both. The methods disagree on it if two put it in opposite orders, each by more than any stated margin, and it's otherwise too close to tell if one is within that margin. Signs are counted likewise. A percentage is null where the mean size is within the margin. Agreement between methods doesn't show that they're right.", "quantities": [{"quantity": "the binding energy at the best place found, in eV (positive for attraction)", "methods_and_checks": ["Plane-wave PAW DFT, on periodic arrays of dislocations 1 to 4 nm apart. PBEsol relaxed the structures, or RPBE those of Fe, Co and Ni, and the other methods are single points. This kind of calculation narrowly missed its check against measurements. r²SCAN gave 9 of 13 bindings within a factor of 1.5 (median error 18%), while H in Al, N in Fe, O in Ta and Ag in Al were 36 to 70% too weak. Differences between like cases had 13 of 16 signs right, but a median error of 53%, where 50% was allowed. That covers only the hosts Al, Fe, Ni, Cu, Ag, Ta and W."], "members": [{"member": "1/2⟨111⟩ 71° mixed dislocation", "PBEsol": 0.98, "r²SCAN": 1.01, "RPBE": 0.95}, {"member": "1/2⟨111⟩ edge dislocation", "PBEsol": 1.11, "r²SCAN": 1.18, "RPBE": 1.1}, {"member": "1/2⟨111⟩ screw dislocation", "PBEsol": 0.66, "r²SCAN": 0.63, "RPBE": 0.62}, {"member": "⟨100⟩ edge dislocation", "PBEsol": 1.49, "r²SCAN": 1.59, "RPBE": 1.48}], "agreement": {"margin": 0.03, "all methods": {"on_each_member's_sign": {"agree": 4, "disagree": 0}, "on_each_pair's_order": {"agree": 6, "disagree": 0}}, "r²SCAN against PBEsol": {"on_each_member's_sign": {"agree": 4, "disagree": 0}, "on_each_pair's_order": {"agree": 6, "disagree": 0}, "mean_difference": 0.0425, "mean_absolute_difference_as_percent_of_the_mean_size": 5.4, "mean_absolute_difference_in_changes_between_members_as_percent_of_their_mean_size": 16.4}, "RPBE against PBEsol": {"on_each_member's_sign": {"agree": 4, "disagree": 0}, "on_each_pair's_order": {"agree": 6, "disagree": 0}, "mean_difference": -0.0225, "mean_absolute_difference_as_percent_of_the_mean_size": 2.1, "mean_absolute_difference_in_changes_between_members_as_percent_of_their_mean_size": 4.2}}}]}